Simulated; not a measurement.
{"material": "Pm-3m HoRh(111) on Fddd RuAl₂(001)", "family": "metals on semiconductors and insulators", "design": {"substrate": "RuAl2", "film": "HoRh", "fit": 1}, "method": "One abrupt interface between two stoichiometric slabs in vacuum, at 0 K, with the film strained to the substrate. Each crystal was relaxed beforehand in r²SCAN+rVV10 in VASP. The learned potential PET-MAD ranked its faces and endings, and with D3 chose the arrangement, and but for a ferromagnet set the film's thinning and inner displacements and each slab's far face, which DFT holds as they are. r²SCAN+rVV10 in our DFT code (PAW, 480 eV, dipole correction) relaxed up to 6 Å on each side of the interface, and the same atoms of each slab alone, for up to three pairs of endings. The values are those of the pair with the highest work of separation less what its two cuts cost in the potential. Band edges are those of the unstrained bulk crystals in HSE06, plus any spin–orbit shift from r²SCAN in VASP, lined up by the atoms' potentials in each slab's middle, and followed to the interface along any field there.", "check_against_measurements": {"summary": "The barriers were compared with published measurements on 249 pairs, whatever face was measured and with a pair's two barriers related by its measured gap, and were 0.45 eV off for electrons and 0.53 for holes (root mean square), with the largest misses on wide gaps. Their differences between two substrates under one metal beat predicting none, though for electrons only narrowly without the gaps of over 5 eV, but those between two metals on one substrate didn't: they were 0.44 eV off against 0.38, though 70% of those measured at 0.2 eV or more had the right sign. The works were compared with those of 62 pairs, mostly from liquid drops on ceramics or glass and then raised by 28% (the median by which the solid metals' calculated surface energies exceed their liquids' measured surface tensions), and were 0.76 J/m² too high on average, most of all on nitrides, SiC and diamond, and their differences were worse than predicting none (1.04 against 0.54 J/m²). The dipole is unchecked. Where two metals' barriers were calculated to differ by 0.65 eV or more, the measured difference was typically a third of that, so a ranking of metals is the calculation's, and may not hold in real contacts. The 25 electron barriers that were calculated at 0.6 eV or less, with 1.5 eV or more for holes, were 0.5 eV too low on average. About a fifth of the library was added after this comparison: most of its magnets, ordered alloys and semimetals, every crystal of over 24 atoms, and those with Pr, Nd or a noble gas. Eleven electron barriers with those metals, seven of them Cr's, were then 0.77 eV off, or 0.43 without Cr on BN, which was 2.2 eV too low. Three more were stopped unfinished.", "properties": {"electron barrier": {"bar": "missed, with an error in a change of substrate of 0.63 eV, against a bar of 0.40 and 1.31 for predicting no change", "least_change_taken_as_resolved": "0.65 eV"}, "hole barrier": {"bar": "missed, with an error in a change of substrate of 0.80 eV, against a bar of 0.40 and 1.71 for predicting no change", "least_change_taken_as_resolved": "0.8 eV"}}, "failed": {"a barrier's change between two metals on one substrate": "an error of 0.44 eV, against a bar of 0.40 and 0.38 for predicting no change", "work of separation": "an error in a change of 1.04 J/m², against a bar of 0.45 and 0.54 for predicting no change"}}, "known_limit": "Against measurements of liquid metals on crystals with a gap, this method's works of separation did worse than predicting no change. They are those of ideal, clean faces, and can be many times the measured ones, above all on diamond, SiC and nitrides. Where our DFT code holds a lanthanide's 4f shell in the core, it uses pslibrary's PAW files with an added f projector. That projector was set by agreement with VASP, so a repeat in VASP isn't wholly independent. Where a line on other endings gives only their values, their warnings weren't printed. Such an ending may have a field, charge in its bands, next to no gap or rearranged atoms, as about half of those in a test of junctions did.", "warnings": ["The 4f electrons of Ho are held in the core, as for a trivalent atom.", "Nothing tests whether the two crystals would react, or whether this interface could be grown. Other faces, endings or oxygen contents can give very different values."], "caution": "Some of these results are doubtful; see the notes after them.", "substrate": {"formula": "RuAl2", "space_group": "Fddd", "lattice_lengths_A": [4.699, 7.963, 8.772], "face": "(001)", "cells_in_the_ending": 1, "outer_planes_before_relaxing": "RuAl₂, RuAl₂ at 2.2 Å", "hse06_gap_eV": 0.59, "spin_orbit_coupling_included": true, "bare_ionisation_energy_eV": 4.34, "bare_electron_affinity_eV": 3.74}, "film": {"formula": "HoRh", "space_group": "Pm-3m", "lattice_lengths_A": [3.374, 3.374, 3.374], "face": "(111)", "cells_in_the_ending": 1, "outer_planes_before_relaxing": "Rh, Ho at 1.0 Å, Rh at 1.9 Å, Ho at 2.9 Å", "bare_work_function_eV": 3.96}, "fit": "1 cell of HoRh(111) on 1 of RuAl₂(001), with [1-10] along [110], in 18.7 Å² and 45 atoms; the film is strained by −1.5% and −3.7% in the plane and +3.2% along its normal", "values": {"electron_barrier_eV": 0.97, "hole_barrier_eV": -0.38, "work_of_separation_J_per_m2": 3.61, "shortest_distance_across_A": 2.44, "interface_dipole_eV": -0.76}, "standard_errors": {"electron_barrier_eV": 0.38, "hole_barrier_eV": 0.38}, "definitions": {"electron_barrier_eV": "The substrate's conduction edge less the Fermi level.", "hole_barrier_eV": "The Fermi level less the substrate's valence edge.", "work_of_separation_J_per_m2": "The energy to part the interface into two relaxed slabs, with the film still strained.", "shortest_distance_across_A": "The shortest distance between an atom of the substrate and one of the film.", "interface_dipole_eV": "How far joining raises the film's levels against the substrate's, from where a common vacuum level puts them.", "standard_errors": "Rough allowances for tied endings, a field in a slab or charge in r²SCAN's bands. They aren't statistical, and leave out the method's own error."}, "search": ["the learned potential PET-MAD, with D3's dispersion, relaxed 32 placings of 2 pairs of endings, and has a work of separation of 3.55 J/m² for this one", "RuAl₂ ends, before relaxing and in one cell of its face, in RuAl₂, RuAl₂ at 2.2 Å", "HoRh ends, before relaxing and in one cell of its face, in Rh, Ho at 1.0 Å, Rh at 1.9 Å, Ho at 2.9 Å", "the potential has no spin, and was given Y in place of Ho"], "other_endings": ["in the same DFT with HoRh ending in Ho, Rh at 1.0 Å, Ho at 1.9 Å, Rh at 2.9 Å, which ranks 1.39 J/m² behind: electron barrier 0.97 eV, hole barrier −0.38 eV, dipole −2.07 eV and work of separation 2.21 J/m²"], "bonding": "shortest distance across 2.44 Å (Rh–Al, the film's atom first); contacts within 1.17 times their covalent radii and 0.7 Å of both atoms' shortest: Rh–Al 10.7 per nm² at 2.44–2.50 Å, Ho–Ru 5.3 per nm² at 2.92 Å, Ho–Al 5.3 per nm² at 3.08 Å, Rh–Ru 10.7 per nm² at 3.11–3.13 Å", "structure": {"cell_A": [[4.623, 0.0, 0.0], [2.234, 4.047, 0.0], [0.0, 0.0, 48.0]], "symbols": "Ru Al Al Ru Al Al Ru Al Al Ru Al Al Ru Al Al Ru Al Al Ru Al Al Ru Al Al Ru Al Al Ru Al Al Ru Al Al Ho Rh Ho Rh Ho Rh Ho Rh Ho Rh Ho Rh", "substrate_atoms": 33, "positions_from_the_learned_potential_A": [[1.12, 2.02, 6.72], [3.49, 0.65, 6.52], [3.36, 3.39, 6.52], [6.86, 4.04, 8.86], [2.26, 1.32, 8.79], [4.59, 2.72, 8.78], [4.54, 4.04, 11.02], [2.29, 2.71, 10.99], [4.57, 1.33, 10.99], [3.43, 2.02, 13.18], [5.69, 3.36, 13.18], [1.17, 0.69, 13.18], [1.12, 2.02, 15.37], [3.48, 0.69, 15.37], [3.37, 3.36, 15.37], [0.0, 0.0, 17.57], [2.26, 1.33, 17.57], [4.6, 2.72, 17.57], [2.31, 0.0, 19.76], [2.29, 2.72, 19.76], [4.57, 1.33, 19.76], [3.43, 2.02, 21.95], [5.69, 3.36, 21.95], [1.17, 0.69, 21.95], [5.74, 2.03, 24.12], [3.5, 0.69, 24.12], [3.39, 3.35, 24.16], [4.62, 0.03, 26.29], [2.26, 1.31, 26.28], [4.61, 2.68, 26.39], [2.33, 0.04, 28.43], [2.28, 2.74, 28.42], [4.66, 1.3, 28.7], [1.07, 0.74, 41.48], [5.65, 3.45, 40.36], [3.36, 2.1, 39.43], [1.08, 0.75, 38.46], [5.65, 3.45, 37.39], [3.36, 2.1, 36.39], [1.07, 0.75, 35.34], [5.64, 3.45, 34.34], [3.35, 2.11, 33.35], [1.07, 0.75, 32.34], [5.61, 3.47, 31.13], [3.27, 2.15, 30.55]], "relaxed_positions_A": [[1.12, 2.02, 6.72], [3.49, 0.65, 6.52], [3.36, 3.39, 6.52], [6.86, 4.04, 8.86], [2.26, 1.32, 8.79], [4.59, 2.72, 8.78], [4.54, 4.04, 11.02], [2.29, 2.71, 10.99], [4.57, 1.33, 10.99], [3.43, 2.02, 13.18], [5.69, 3.36, 13.18], [1.17, 0.69, 13.18], [1.12, 2.02, 15.37], [3.48, 0.69, 15.37], [3.37, 3.36, 15.37], [0.0, 0.0, 17.57], [2.26, 1.33, 17.57], [4.6, 2.72, 17.57], [2.31, 0.0, 19.76], [2.29, 2.72, 19.76], [4.57, 1.33, 19.76], [3.43, 2.02, 21.95], [5.69, 3.36, 21.95], [1.17, 0.69, 21.95], [5.74, 2.03, 24.14], [3.49, 0.69, 24.13], [3.38, 3.35, 24.17], [4.61, 0.02, 26.33], [2.25, 1.31, 26.31], [4.6, 2.68, 26.4], [2.33, 0.03, 28.52], [2.3, 2.73, 28.45], [4.66, 1.3, 28.7], [1.09, 0.72, 41.41], [5.68, 3.43, 40.28], [3.39, 2.08, 39.36], [1.11, 0.73, 38.38], [5.68, 3.43, 37.31], [3.39, 2.08, 36.31], [1.1, 0.73, 35.31], [5.66, 3.43, 34.33], [3.37, 2.08, 33.34], [1.09, 0.72, 32.39], [5.64, 3.44, 31.16], [3.28, 2.13, 30.6]], "largest_force_eV_per_A": 0.01}, "notes_on_the_results": {"warnings": ["Alone, the slab of RuAl₂ has states deep in its gap, as a face that isn't fully reconstructed does. Its bare levels, the dipole and the work may therefore be far from a real surface's.", "The Fermi level has reached r²SCAN's own valence band, whose carriers hold it back, so the barriers are less sure. The edges are read just behind the relaxed atoms.", "A negative barrier's size isn't reliable, since the edges were corrected after the charge had settled, and the k-mesh misses the band's extremum. It means that there is little or no barrier, and that the other is about the gap."]}, "run_times": ["structure search with the learned potential PET-MAD and D3 (45 atoms): 151 s on 16 vCPUs (AMD EPYC).", "r²SCAN+rVV10 potentials and edges of a bulk crystal in our DFT code (6 atoms): 6 s on 16 vCPUs (AMD EPYC).", "HSE06 band edges of a bulk crystal in our DFT code (6 atoms): 12 s on 16 vCPUs (Intel Xeon).", "r²SCAN+rVV10 relaxation of a slab in our DFT code, 5 runs (12 to 45 atoms): 19 to 109 s each on 16 vCPUs (AMD EPYC, Intel Xeon).", "r²SCAN+rVV10 single point of a slab in our DFT code, 5 runs (12 to 45 atoms): 19 to 152 s each on 16 vCPUs (AMD EPYC, Intel Xeon)."]}